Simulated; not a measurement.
{"material": "Pm-3n Nb₃Te(110) on Fd-3m La₂Hf₂O₇(110)", "family": "metals on semiconductors and insulators", "design": {"substrate": "La2Hf2O7", "film": "Nb3Te", "fit": 1}, "method": "One abrupt interface between two stoichiometric slabs in vacuum, at 0 K, with the film strained to the substrate. Indices are on the axes of each space group's standard setting. Each crystal was relaxed beforehand in r²SCAN+rVV10 in VASP. The learned potential PET-MAD ranked its faces and endings, and with D3 chose the arrangement, and but for magnetic metals and some other magnets set the film's thinning and inner displacements and each slab's far face, which DFT holds as they are. r²SCAN+rVV10 in our DFT code (PAW, 480 eV, dipole correction) relaxed up to 6 Å on each side of the interface, and the same atoms of each slab alone, for up to three pairs of endings. The values are those of the pair with the highest work of separation less the cost of its two cuts, which is the potential's less what the bare slabs gain in DFT. Band edges are those of the unstrained bulk crystals in HSE06, plus any spin–orbit shift from r²SCAN in VASP, lined up by the atoms' potentials in each slab's middle, and followed to the interface along any field there.", "check_against_measurements": {"summary": "The barriers were compared with published measurements on 249 pairs, whatever face was measured and with a pair's two barriers related by its measured gap, and were 0.45 eV off for electrons and 0.53 for holes (root mean square), with the largest misses on wide gaps. Their differences between two substrates under one metal beat predicting none, though for electrons only narrowly without the gaps of over 5 eV, but those between two metals on one substrate didn't: they were 0.44 eV off against 0.38, though 70% of those measured at 0.2 eV or more had the right sign. The works were compared with those of 62 pairs, mostly from liquid drops on ceramics or glass and then raised by 28% (the median by which the solid metals' calculated surface energies exceed their liquids' measured surface tensions), and were 0.76 J/m² too high on average, most of all on nitrides, SiC and diamond, and their differences were worse than predicting none (1.04 against 0.54 J/m²). The dipole is unchecked. Where two metals' barriers were calculated to differ by 0.65 eV or more, the measured difference was typically a third of that, so a ranking of metals is the calculation's, and may not hold in real contacts. The 25 electron barriers that were calculated at 0.6 eV or less, with 1.5 eV or more for holes, were 0.5 eV too low on average. About a fifth of the library was added after this comparison: most of its magnets, ordered alloys and semimetals, every crystal of over 24 atoms, and those with Pr, Nd or a noble gas. Eleven electron barriers with those metals, seven of them Cr's, were then 0.77 eV off, or 0.43 without Cr on BN, which was 2.2 eV too low. Three more were stopped unfinished.", "properties": {"electron barrier": {"bar": "missed, with an error in a change of substrate of 0.63 eV, against a bar of 0.40 and 1.31 for predicting no change", "least_change_taken_as_resolved": "0.65 eV"}, "hole barrier": {"bar": "missed, with an error in a change of substrate of 0.80 eV, against a bar of 0.40 and 1.71 for predicting no change", "least_change_taken_as_resolved": "0.8 eV"}}, "failed": {"a barrier's change between two metals on one substrate": "an error of 0.44 eV, against a bar of 0.40 and 0.38 for predicting no change", "work of separation": "an error in a change of 1.04 J/m², against a bar of 0.45 and 0.54 for predicting no change"}}, "known_limit": "Against measurements of liquid metals on crystals with a gap, this method's works of separation did worse than predicting no change. They are those of ideal, clean faces, and can be many times the measured ones, above all on diamond, SiC and nitrides. Our DFT code often warns that a k-mesh, which is shifted off Γ, lacks the crystal's symmetry. For 107 bulk crystals with that warning, the HSE06 gaps were within 0.1 eV of VASP's. Its effect on the slabs is untested.", "warnings": ["Nothing tests how far the two crystals would react in time, or whether this interface could be grown. Other faces, endings or oxygen contents can give very different values."], "caution": "Some of these results are doubtful; see the notes after them.", "substrate": {"formula": "La2Hf2O7", "space_group": "Fd-3m", "lattice_lengths_A": [10.736, 10.736, 10.736], "face": "(110)", "cells_in_the_ending": 1, "outer_planes_before_relaxing": "O₂, LaHf at 0.3 Å, O₂ at 0.7 Å, La₂Hf₂O₆ at 2.2 Å (the cut goes through a plane of O₄, and leaves it partly filled, with O₂)", "on_the_relaxed_bare_face": "each element's outermost atom lies at a depth of 0.0 Å for O, 0.2 Å for La and 0.3 Å for Hf", "hse06_gap_eV": 5.9, "r2scan_rvv10_gap_without_spin_orbit_coupling_eV": 4.76, "spin_orbit_coupling_included": true, "bare_ionisation_energy_eV": 6.66, "bare_electron_affinity_eV": 0.76}, "film": {"formula": "Nb3Te", "space_group": "Pm-3n", "lattice_lengths_A": [5.254, 5.254, 5.254], "face": "(110)", "cells_in_the_ending": 1, "outer_planes_before_relaxing": "Nb₂, Nb₂ at 0.9 Å, Nb₂ at 1.9 Å, Te₂ at 2.8 Å", "on_the_relaxed_bare_face": "each element's outermost atom lies at a depth of 0.0 Å for Nb and 2.7 Å for Te", "note": "The lattice lengths are the unstrained crystal's, and the bare levels the strained film's.", "bare_work_function_eV": 3.58}, "fit": "2 cells of Nb₃Te(110) on 1 of La₂Hf₂O₇(110), with [1-10] along [1-10], in 81.5 Å² and 174 atoms; the film is strained by +2.2% and +2.2% in the plane and −1.3% along its normal", "values": {"electron_barrier_eV": 1.42, "hole_barrier_eV": 4.48, "work_of_separation_J_per_m2": 1.47, "shortest_distance_across_A": 1.99, "interface_dipole_eV": 1.4}, "standard_errors": {}, "definitions": {"electron_barrier_eV": "The substrate's conduction edge less the Fermi level.", "hole_barrier_eV": "The Fermi level less the substrate's valence edge.", "work_of_separation_J_per_m2": "The energy to part the interface into two relaxed slabs, with the film still strained.", "shortest_distance_across_A": "The shortest distance between an atom of the substrate and one of the film.", "interface_dipole_eV": "How far joining raises the film's levels against the substrate's, from where a common vacuum level puts them."}, "search": ["the learned potential PET-MAD, with D3's dispersion, relaxed 30 placings of 3 pairs of endings, and has a work of separation of 1.66 J/m² for this one", "La₂Hf₂O₇ ends, before relaxing and in one cell of its face, in O₂, LaHf at 0.3 Å, O₂ at 0.7 Å, La₂Hf₂O₆ at 2.2 Å (the cut goes through a plane of O₄, and leaves it partly filled, with O₂)", "Nb₃Te ends, before relaxing and in one cell of its face, in Nb₂, Nb₂ at 0.9 Å, Nb₂ at 1.9 Å, Te₂ at 2.8 Å"], "other_endings": ["in the same DFT with Nb₃Te ending in Te, Nb₂ at 0.9 Å, Nb₂ at 1.9 Å, Nb₂ at 2.8 Å (the cut goes through a plane of Te₂, and leaves it partly filled, with Te), which ranks 0.56 J/m² behind: electron barrier 2.03 eV, hole barrier 3.88 eV, dipole +1.14 eV and work of separation 0.92 J/m², with a bare work function of 3.92 eV for Nb₃Te and Nb–O nearest across (its joined cell's furthest atom, of Te, moved 2.88 Å; less sure, for a rearranged joined cell and the start of a reaction or of mixing)", "in the same DFT with Nb₃Te ending in Te₂, Nb₂ at 0.9 Å, Nb₂ at 1.9 Å, Nb₂ at 2.8 Å, which ranks 0.96 J/m² behind: electron barrier 1.82 eV, hole barrier 4.08 eV, dipole +1.47 eV and work of separation 0.52 J/m², with a bare work function of 4.06 eV for Nb₃Te and Nb–O nearest across (its joined cell's furthest atom, of O, moved 1.08 Å)"], "bonding": "shortest distance across 1.99 Å (Nb–O, the film's atom first); contacts within 1.17 times their covalent radii and 0.7 Å of both atoms' shortest: Nb–O 9.8 per nm² at 1.99–2.47 Å, Nb–La 1.2 per nm² at 2.60 Å, Nb–Hf 2.5 per nm² at 2.79–3.14 Å", "structure": {"cell_A": [[7.592, 0.0, 0.0], [0.0, 10.736, 0.0], [0.0, 0.0, 48.0]], "symbols": "O O La Hf O O La La Hf Hf O O O O O O O O O O La La Hf Hf O O O O La La Hf Hf O O O O O O O O O O La La Hf Hf O O O O La La Hf Hf O O O O O O O O O O La La Hf Hf O O O O La La Hf Hf O O O O O O O O O O La La Hf Hf O O O O La La Hf Hf O O O O O O O O La Hf O O Te Te Nb Nb Nb Nb Nb Nb Te Te Nb Nb Nb Nb Nb Nb Te Te Nb Nb Nb Nb Nb Nb Te Te Nb Nb Nb Nb Nb Nb Te Te Nb Nb Nb Nb Nb Nb Te Te Nb Nb Nb Nb Nb Nb Te Te Nb Nb Nb Nb Nb Nb Te Te Nb Nb Nb Nb Nb Nb", "substrate_atoms": 110, "positions_from_the_learned_potential_A": [[5.9, 8.11, 6.91], [1.69, 8.11, 6.91], [3.79, 9.57, 7.12], [7.59, 9.23, 7.25], [1.48, 0.01, 7.47], [6.12, 0.01, 7.47], [1.92, 6.7, 8.88], [5.67, 6.7, 8.88], [1.8, 1.2, 9.07], [5.79, 1.2, 9.07], [3.79, 8.3, 8.93], [0.0, 5.51, 9.01], [0.0, 2.12, 9.0], [3.8, 0.72, 8.74], [0.0, 8.55, 9.06], [3.8, 5.18, 8.99], [1.58, 10.7, 10.57], [2.26, 2.7, 10.43], [5.34, 2.7, 10.43], [6.01, 10.7, 10.57], [7.59, 4.04, 10.73], [3.8, 9.26, 10.97], [7.59, 9.32, 10.96], [3.79, 4.1, 10.76], [6.01, 8.07, 11.24], [5.35, 5.36, 11.26], [2.24, 5.36, 11.25], [1.58, 8.07, 11.25], [5.69, 1.34, 12.78], [1.9, 1.34, 12.78], [5.69, 6.71, 12.78], [1.9, 6.71, 12.78], [7.59, 2.68, 12.78], [3.8, 10.74, 12.78], [3.8, 7.57, 12.78], [0.0, 5.85, 12.78], [3.8, 3.16, 12.78], [0.0, 10.26, 12.78], [5.35, 5.37, 14.34], [6.03, 8.05, 14.34], [1.56, 8.05, 14.34], [2.24, 5.37, 14.34], [3.8, 9.39, 14.68], [0.0, 4.03, 14.68], [3.8, 4.03, 14.68], [0.0, 9.39, 14.68], [2.24, 2.68, 15.02], [1.56, 10.74, 15.02], [6.03, 10.74, 15.02], [5.35, 2.68, 15.02], [1.9, 6.71, 16.57], [5.69, 6.71, 16.57], [1.9, 1.34, 16.57], [5.69, 1.34, 16.57], [3.8, 8.05, 16.57], [0.0, 5.37, 16.57], [0.0, 2.2, 16.57], [3.8, 0.48, 16.57], [0.0, 8.53, 16.57], [3.8, 4.89, 16.57], [1.56, 0.0, 18.13], [2.24, 2.68, 18.13], [5.35, 2.68, 18.13], [6.03, 0.0, 18.13], [0.0, 4.03, 18.47], [3.8, 9.39, 18.47], [0.0, 9.39, 18.47], [3.8, 4.03, 18.47], [6.03, 8.05, 18.81], [5.35, 5.37, 18.81], [2.24, 5.37, 18.81], [1.56, 8.05, 18.81], [5.72, 1.3, 20.19], [1.89, 1.35, 20.26], [5.71, 6.71, 20.41], [1.88, 6.71, 20.39], [7.57, 2.74, 20.45], [3.8, 10.73, 20.31], [3.78, 7.56, 20.43], [0.0, 5.86, 20.42], [3.85, 3.11, 20.4], [0.0, 10.34, 20.35], [5.26, 5.34, 21.93], [6.15, 8.18, 21.82], [1.45, 8.06, 22.03], [2.3, 5.39, 22.03], [3.88, 9.31, 22.22], [7.5, 4.1, 22.43], [3.78, 3.97, 22.16], [7.59, 9.53, 22.19], [2.22, 2.7, 22.68], [1.78, 10.73, 22.27], [5.83, 0.12, 22.33], [5.16, 2.88, 23.14], [1.93, 6.73, 24.16], [5.63, 6.32, 25.05], [1.75, 1.17, 23.88], [5.82, 1.19, 24.03], [4.12, 7.92, 24.17], [7.53, 5.64, 24.13], [7.57, 2.26, 24.03], [3.74, 0.41, 24.16], [7.59, 10.39, 24.12], [3.44, 5.32, 25.35], [1.56, 0.99, 25.98], [5.87, 0.54, 26.0], [3.92, 9.38, 25.91], [0.06, 10.14, 26.22], [6.29, 8.38, 26.67], [1.38, 8.55, 25.63], [0.01, 10.68, 41.09], [3.82, 2.62, 41.09], [6.75, 2.63, 40.16], [4.67, 10.68, 40.16], [1.92, 1.29, 39.23], [1.92, 3.97, 39.23], [4.83, 2.63, 38.39], [6.59, 10.68, 38.38], [3.81, 10.68, 37.45], [0.02, 2.63, 37.45], [2.86, 2.63, 36.58], [0.98, 10.68, 36.58], [5.71, 1.29, 35.63], [5.71, 3.97, 35.63], [0.97, 2.63, 34.71], [2.86, 10.68, 34.71], [0.02, 10.68, 33.8], [3.82, 2.63, 33.8], [6.65, 2.63, 32.89], [4.77, 10.68, 32.9], [1.9, 1.3, 31.99], [1.91, 3.97, 31.97], [4.77, 2.67, 31.02], [6.66, 10.68, 31.07], [3.83, 10.73, 30.22], [0.01, 2.61, 30.15], [2.78, 2.69, 29.13], [0.97, 10.61, 29.22], [5.84, 1.24, 28.07], [5.72, 3.99, 28.45], [0.77, 2.39, 27.44], [2.83, 0.37, 27.63], [0.01, 5.31, 41.09], [3.82, 7.99, 41.09], [6.75, 8.0, 40.16], [4.67, 5.31, 40.16], [1.92, 6.66, 39.23], [1.92, 9.34, 39.23], [4.83, 8.0, 38.39], [6.59, 5.32, 38.38], [3.81, 5.32, 37.45], [0.02, 8.0, 37.45], [2.86, 8.0, 36.58], [0.98, 5.31, 36.58], [5.71, 6.66, 35.63], [5.71, 9.34, 35.63], [0.97, 8.0, 34.71], [2.86, 5.31, 34.71], [0.02, 5.31, 33.8], [3.82, 8.0, 33.8], [6.65, 8.0, 32.89], [4.77, 5.31, 32.9], [1.94, 6.64, 32.0], [1.92, 9.34, 32.0], [4.76, 8.0, 31.04], [6.67, 5.29, 31.0], [3.77, 5.35, 30.14], [0.07, 7.92, 30.22], [2.84, 8.03, 29.19], [1.03, 5.29, 29.07], [5.68, 6.7, 28.37], [5.75, 9.35, 28.61], [0.83, 7.74, 27.52], [3.29, 5.33, 27.29]], "relaxed_positions_A": [[5.9, 8.11, 6.91], [1.69, 8.11, 6.91], [3.79, 9.57, 7.12], [7.59, 9.23, 7.25], [1.48, 0.01, 7.47], [6.12, 0.01, 7.47], [1.92, 6.7, 8.88], [5.67, 6.7, 8.88], [1.8, 1.2, 9.07], [5.79, 1.2, 9.07], [3.79, 8.3, 8.93], [0.0, 5.51, 9.01], [0.0, 2.12, 9.0], [3.8, 0.72, 8.74], [0.0, 8.55, 9.06], [3.8, 5.18, 8.99], [1.58, 10.7, 10.57], [2.26, 2.7, 10.43], [5.34, 2.7, 10.43], [6.01, 10.7, 10.57], [7.59, 4.04, 10.73], [3.8, 9.26, 10.97], [7.59, 9.32, 10.96], [3.79, 4.1, 10.76], [6.01, 8.07, 11.24], [5.35, 5.36, 11.26], [2.24, 5.36, 11.25], [1.58, 8.07, 11.25], [5.69, 1.34, 12.78], [1.9, 1.34, 12.78], [5.69, 6.71, 12.78], [1.9, 6.71, 12.78], [7.59, 2.68, 12.78], [3.8, 10.74, 12.78], [3.8, 7.57, 12.78], [0.0, 5.85, 12.78], [3.8, 3.16, 12.78], [0.0, 10.26, 12.78], [5.35, 5.37, 14.34], [6.03, 8.05, 14.34], [1.56, 8.05, 14.34], [2.24, 5.37, 14.34], [3.8, 9.39, 14.68], [0.0, 4.03, 14.68], [3.8, 4.03, 14.68], [0.0, 9.39, 14.68], [2.24, 2.68, 15.02], [1.56, 10.74, 15.02], [6.03, 10.74, 15.02], [5.35, 2.68, 15.02], [1.9, 6.71, 16.57], [5.69, 6.71, 16.57], [1.9, 1.34, 16.57], [5.69, 1.34, 16.57], [3.8, 8.05, 16.57], [0.0, 5.37, 16.57], [0.0, 2.2, 16.57], [3.8, 0.48, 16.57], [0.0, 8.53, 16.57], [3.8, 4.89, 16.57], [1.56, 0.0, 18.13], [2.24, 2.68, 18.13], [5.35, 2.68, 18.13], [6.03, 0.0, 18.13], [0.0, 4.03, 18.47], [3.8, 9.39, 18.47], [0.0, 9.39, 18.47], [3.8, 4.03, 18.47], [6.03, 8.05, 18.81], [5.35, 5.37, 18.81], [2.24, 5.37, 18.81], [1.56, 8.05, 18.81], [5.71, 1.31, 20.25], [1.9, 1.34, 20.29], [5.71, 6.71, 20.43], [1.87, 6.71, 20.42], [7.57, 2.72, 20.41], [3.81, 10.73, 20.3], [3.78, 7.56, 20.42], [0.01, 5.85, 20.39], [3.82, 3.12, 20.39], [0.0, 10.32, 20.34], [5.26, 5.32, 21.9], [6.16, 8.14, 21.83], [1.47, 8.05, 22.02], [2.3, 5.37, 22.01], [3.88, 9.29, 22.25], [7.5, 4.09, 22.45], [3.78, 3.95, 22.17], [7.59, 9.51, 22.19], [2.24, 2.68, 22.68], [1.77, 10.72, 22.27], [5.84, 0.06, 22.32], [5.21, 2.78, 22.97], [1.96, 6.66, 24.24], [5.66, 6.35, 25.08], [1.75, 1.15, 23.89], [5.83, 1.15, 24.03], [4.1, 7.92, 24.18], [7.52, 5.65, 24.07], [7.57, 2.23, 23.98], [3.74, 0.4, 24.15], [7.58, 10.37, 24.1], [3.53, 5.24, 25.31], [1.54, 0.99, 25.96], [5.94, 0.6, 26.0], [3.89, 9.34, 25.98], [0.07, 10.13, 26.23], [6.26, 8.42, 26.69], [1.31, 8.5, 25.59], [0.01, 10.7, 41.1], [3.82, 2.64, 41.1], [6.76, 2.65, 40.16], [4.68, 10.7, 40.17], [1.92, 1.31, 39.24], [1.92, 3.99, 39.24], [4.84, 2.65, 38.39], [6.6, 10.7, 38.39], [3.81, 10.71, 37.45], [0.03, 2.65, 37.45], [2.86, 2.65, 36.58], [0.98, 10.7, 36.59], [5.72, 1.31, 35.64], [5.72, 3.99, 35.64], [0.98, 2.65, 34.71], [2.86, 10.7, 34.71], [0.02, 10.7, 33.81], [3.82, 2.65, 33.81], [6.66, 2.65, 32.9], [4.77, 10.7, 32.9], [1.9, 1.31, 32.0], [1.91, 3.98, 31.97], [4.78, 2.68, 31.01], [6.64, 10.72, 31.04], [3.8, 10.75, 30.22], [0.02, 2.63, 30.15], [2.79, 2.69, 29.14], [0.95, 10.61, 29.2], [5.85, 1.28, 28.11], [5.73, 4.02, 28.45], [0.83, 2.43, 27.46], [2.86, 0.38, 27.58], [0.01, 5.33, 41.1], [3.82, 8.01, 41.1], [6.76, 8.02, 40.16], [4.68, 5.33, 40.17], [1.92, 6.68, 39.24], [1.92, 9.36, 39.24], [4.84, 8.02, 38.39], [6.6, 5.34, 38.39], [3.81, 5.34, 37.45], [0.03, 8.02, 37.45], [2.86, 8.02, 36.58], [0.98, 5.33, 36.59], [5.72, 6.68, 35.64], [5.72, 9.36, 35.64], [0.98, 8.02, 34.71], [2.86, 5.34, 34.71], [0.02, 5.33, 33.81], [3.82, 8.02, 33.81], [6.66, 8.02, 32.9], [4.77, 5.33, 32.9], [1.94, 6.66, 32.02], [1.92, 9.36, 31.98], [4.75, 8.01, 31.04], [6.67, 5.3, 30.98], [3.76, 5.36, 30.14], [0.06, 7.94, 30.24], [2.85, 8.03, 29.19], [1.04, 5.36, 29.01], [5.66, 6.7, 28.36], [5.73, 9.37, 28.63], [0.77, 7.76, 27.53], [3.34, 5.22, 27.29]], "largest_force_eV_per_A": 0.057}, "notes_on_the_results": {"warnings": ["La₂Hf₂O₇'s bare levels, and so the dipole, are those of its partly filled plane, and may be far from a real surface's. So may the line-up, where the crystals hardly bond.", "The joined cell has rearranged, moving an atom of O in La₂Hf₂O₇ by 1.8 Å, and another search could end elsewhere.", "The crystals have begun to react or mix, and the values include that. These atoms have lost at least half of their shortest bonds to their own crystal, and are bonded to the other: 1 O of La₂Hf₂O₇ (from Hf to Nb)."]}, "run_times": ["structure search with the learned potential PET-MAD and D3 (174 atoms): 750 s on 16 vCPUs (AMD EPYC).", "r²SCAN+rVV10 potentials and edges of a bulk crystal in our DFT code (22 atoms): 9 s on 16 vCPUs (AMD EPYC).", "HSE06 band edges of a bulk crystal in our DFT code (22 atoms): 20 s on 60 vCPUs (AMD EPYC).", "r²SCAN+rVV10 relaxation of a slab in our DFT code, 8 runs (64 to 174 atoms): 43 to 3,627 s each on 16 vCPUs (AMD EPYC, Intel Xeon).", "r²SCAN+rVV10 single point of a slab in our DFT code, 3 runs (174 atoms): 225 to 247 s each on 60 vCPUs (AMD EPYC, Intel Xeon).", "r²SCAN+rVV10 single point of a slab in our DFT code, 4 runs (64 to 110 atoms): 63 to 148 s each on 16 vCPUs (AMD EPYC, Intel Xeon)."]}